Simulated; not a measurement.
{"series": "Adsorption of SiMe3(NEt2) on H-ended (100) faces", "what_changes": "the semiconductor", "about": "These values are gathered from the members' own records, and the series may have further members that aren't given here. A pair of members is compared in the methods that have both. The methods disagree on it if two put it in opposite orders, each by more than any stated margin, and it's otherwise too close to tell if one is within that margin. Signs are counted likewise. A percentage is null where the mean size is within the margin. Agreement between methods doesn't show that they're right.", "quantities": [{"quantity": "adsorption energy, in eV", "methods_and_checks": ["Plane-wave PAW DFT, with one adsorbate in a periodic slab's cell. A learned potential proposed the poses, r²SCAN+rVV10 relaxed the best, and the other functionals took its lowest structure, which they relaxed again on metals and left as it was elsewhere, so another form may be lower in them. Each value is for the lowest structure found in which the adsorbate stays whole, counted from the clean slab and the free adsorbate, and is negative for binding. A member that reacted in every start, or in effect in its lowest structure, is missing. Reactions weren't searched for and no barrier was calculated, so a member with no remark on a lower product may be only metastable too. Members can also differ in their cell, as each one's coverage shows, and unlike surfaces in their slab's thickness and in how fully they're ended."], "members": [{"member": "diamond(100)-(2×1), with one H on each dimer atom", "note": "1.0 per nm²; no bond to the surface; its class is unchecked against measurements", "r²SCAN+rVV10": -0.58, "rev-vdW-DF2": -0.51, "RPBE-D3": -0.57, "HSE06-D3": -0.61, "ωB97M-V": -0.7}, {"member": "Si(100)-(2×1), with one H on each dimer atom", "note": "0.8 per nm²; no bond to the surface; its class is unchecked against measurements", "r²SCAN+rVV10": -0.55, "rev-vdW-DF2": -0.56, "RPBE-D3": -0.53, "HSE06-D3": -0.69, "ωB97M-V": -0.69}, {"member": "Si₀.₅Ge₀.₅(100)-(2×1), with one H on each dimer atom", "note": "0.8 per nm²; no bond to the surface; its class is unchecked against measurements", "r²SCAN+rVV10": -0.57, "rev-vdW-DF2": -0.55, "RPBE-D3": -0.55, "HSE06-D3": -0.72, "ωB97M-V": -0.7}], "agreement": {"margin": 0.05, "all methods": {"on_each_member's_sign": {"agree": 3, "disagree": 0}, "on_each_pair's_order": {"agree": 0, "disagree": 0, "too_close_to_tell": 3}}, "rev-vdW-DF2 against r²SCAN+rVV10": {"on_each_member's_sign": {"agree": 3, "disagree": 0}, "on_each_pair's_order": {"agree": 0, "disagree": 0, "too_close_to_tell": 3}, "mean_difference": 0.0267, "mean_absolute_difference_as_percent_of_the_mean_size": 5.9, "mean_absolute_difference_in_changes_between_members_as_percent_of_their_mean_size": null}, "RPBE-D3 against r²SCAN+rVV10": {"on_each_member's_sign": {"agree": 3, "disagree": 0}, "on_each_pair's_order": {"agree": 0, "disagree": 0, "too_close_to_tell": 3}, "mean_difference": 0.0167, "mean_absolute_difference_as_percent_of_the_mean_size": 2.9, "mean_absolute_difference_in_changes_between_members_as_percent_of_their_mean_size": null}, "HSE06-D3 against r²SCAN+rVV10": {"on_each_member's_sign": {"agree": 3, "disagree": 0}, "on_each_pair's_order": {"agree": 0, "disagree": 0, "too_close_to_tell": 3}, "mean_difference": -0.107, "mean_absolute_difference_as_percent_of_the_mean_size": 18.8, "mean_absolute_difference_in_changes_between_members_as_percent_of_their_mean_size": null}, "ωB97M-V against r²SCAN+rVV10": {"on_each_member's_sign": {"agree": 3, "disagree": 0}, "on_each_pair's_order": {"agree": 0, "disagree": 0, "too_close_to_tell": 3}, "mean_difference": -0.13, "mean_absolute_difference_as_percent_of_the_mean_size": 22.9, "mean_absolute_difference_in_changes_between_members_as_percent_of_their_mean_size": null}}}]}